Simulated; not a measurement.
{"formula": "FrGaH3", "space_group": "C2/m", "property": "orbital make-up of the electronic states", "method": {"name": "r²SCAN, with Löwdin's projections of the states", "program": "our DFT code", "known_error": "In our tests on 61 crystals, our DFT code and VASP agreed within 0.05 eV on a centre and 1 point on a share nine times in ten, but another choice of orbitals often changes a share by 10 to 60% of itself, and typically moves a centre by 0.1 eV, or by 0.3 for an early metal's d and 0.7 for a metal's p."}, "notes": ["Our DFT code projects the states on free atoms' orbitals, made orthogonal by Löwdin's method, and our own script averages over energy, so counts and shares are approximate.", "A shell's centre is the mean energy of the middle 80% of its filled states, over all its element's atoms, and its marks are the means around their 10% and 90% points. Its count includes its share of the bonds, so a formally empty shell has one too.", "Energies are from the valence-band top, and states are counted down to −12 eV, or −17 for Ga 4s and Ga 4p. A shell may have gaps between its marks, so its centre is a mean and needn't be a level. Weight in a distant band can pull a mark far out, and the centre too.", "The shares of the highest filled and the lowest empty state are means over any states that are degenerate with them. Those within 0.3 eV can differ, since a flatter band nearby can outweigh that state.", "The values leave out spin–orbit coupling.", "The remaining notes are on the crystal's structure and ground state.", "Nearly all the compounds of Fr from which the hull is built are copies of like elements' compounds, so a missing competing phase is likelier than usual.", "The gap in r²SCAN is typically 20 to 30% too narrow, by our tests."], "caution": "Some of these results are doubtful; see the notes after them.", "structure": {"cell": {"a": 12.854, "b": 6.144, "c": 5.316, "beta": 98.49}, "sites": [["Fr", "4i", 0.1472, 0, 0.2905], ["Ga", "4i", 0.4175, 0, 0.0884], ["H", "4i", 0.3148, 0, 0.8701], ["H", "8j", 0.1016, 0.2895, 0.7449]], "relaxed_in": "r²SCAN", "starting_structure": "a guess, made by putting other elements into another crystal's structure, with its cell estimated from like compounds, by learned potentials and a fit to DFT's volumes"}, "values": {"filled_shells": {"Ga 4s": {"electrons_per_atom": 1.0, "centre_eV": -6.18, "lower_mark_eV": -7.8, "upper_mark_eV": -3.8}, "Ga 4p": {"electrons_per_atom": 2.3, "centre_eV": -1.61, "lower_mark_eV": -5.0, "upper_mark_eV": -0.2}, "H 1s": {"electrons_per_atom": 1.2, "centre_eV": -2.61, "lower_mark_eV": -6.6, "upper_mark_eV": -1.2}}, "shares_within_0.3_eV_of_the_valence_band_top_percent": {"Ga 4p": 69, "H 1s": 21, "Ga 4s": 6, "the rest": 4}, "shares_within_0.3_eV_of_the_conduction_band_bottom_percent": {"Ga 4s": 26, "Ga 4p": 7, "H 1s": 3, "the rest": 64}, "shares_of_the_highest_filled_state_percent": {"Ga 4p": 70, "H 1s": 23, "Ga 4s": 5, "the rest": 2}, "shares_of_the_lowest_empty_state_percent": {"Ga 4s": 28, "Ga 4p": 7, "H 1s": 2, "the rest": 64}}, "ground_state": {"method": "r²SCAN", "program": "our DFT code", "energy_above_hull_meV_per_atom": 0, "magnetic_order": "none"}, "notes_on_the_results": {"notes": ["The rest of the states lies in shells that aren't named, such as most elements' outer s, or in no orbital, as between the atoms. At the conduction-band bottom it is so large that the named shells are a poor description. Most metals' empty p shells aren't projected on, so their neighbours' counts and shares take in part of that weight.", "The remaining notes are on the crystal's structure and ground state.", "The crystal's relaxation began in space group P-1 with 10 atoms in the primitive cell, and ended within 0.03 Å of the higher symmetry of space group C2/m."]}, "run_times": {"this_property": ["Our DFT code, r²SCAN single point with density of states (10 atoms, 100 k-points, 990-point k-mesh for the density of states): 32 s on 16 vCPUs (Intel Xeon)."]}}